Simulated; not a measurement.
{"formula": "Pa2ScB6C3", "space_group": "P6/mmm", "property": "plasma frequency and Fermi velocity", "method": {"name": "r²SCAN", "program": "The DFT code and BoltzTraP2 26.3.1", "known_error": "In our tests on 28 metals, its plasma frequencies missed the measured ones by 13% in the median and were mostly too high, most of all in the magnets Fe and FeSn, at 1.7 and 2.6 times the measured."}, "notes": ["BoltzTraP2 interpolated the bands from 2160 irreducible k-points. The sums over the Fermi surface are at 300 K, without spin–orbit coupling. The plasma frequency is Drude's, unscreened. All electrons are taken to have one mean free path λ, which isn't calculated. Correlations that make electrons heavier are left out.", "In reality an actinide's 5f bands are much changed by spin–orbit coupling and by correlation, which are left out, so these figures are only a rough guide wherever those bands reach the Fermi level.", "These are the figures of the magnetic order that is given, and can change much with that order.", "The remaining notes are on the crystal's structure and ground state.", "Few compounds of Pa have been made, so a missing competing phase is likelier than usual.", "DFT can miss strong correlation in the 5f bands of protactinium, so the real states at the Fermi level may be quite different."], "caution": "The crystal's structure or ground state is in some doubt; see the notes after the results.", "structure": {"cell": {"a": 6.53, "c": 3.461}, "sites": [["Pa", "2c", "1/3", "2/3", 0], ["Sc", "1a", 0, 0, 0], ["B", "6k", 0.2704, 0, 0.5], ["C", "3g", 0.5, 0, 0.5]], "relaxed_in": "r²SCAN", "starting_structure": "a guess, made by putting other elements into another crystal's structure, and relaxing or resizing it with learned potentials"}, "values": {"plasma_frequency_eV": 3.4, "rms_fermi_velocity_1e5_m_per_s": 3.1, "resistivity_times_mean_free_path_1e-16_ohm_m2": 14.9, "lowest_plasma_frequency_eV": 3.17, "highest_plasma_frequency_eV": 3.84, "resistivity_times_mean_free_path_along_best_axis_1e-16_ohm_m2": 11.7, "resistivity_times_mean_free_path_along_worst_axis_1e-16_ohm_m2": 17.2, "spin_polarisation_of_current_percent": 0}, "ground_state": {"method": "r²SCAN", "program": "dft", "energy_above_hull_meV_per_atom": 0, "magnetic_order": "ferromagnetic", "kind_of_order_is_decided_in_this_method": false}, "notes_on_the_results": {"notes": ["The plasma frequency is 3.17 eV in the ab plane and 3.84 along c, with a root mean square of 3.40.", "The resistivity times λ is 17.2 × 10⁻¹⁶ Ω m² in the ab plane and 11.7 along c, with a harmonic mean of 14.9.", "The mean plasma frequency is 2.41 eV for the majority spin and 2.41 eV for the minority spin, which add in squares. In these sums the two spins have 0.29 and 0.21 states per eV and atom, with root-mean-square velocities of 2.87 and 3.39 × 10⁵ m/s. With one relaxation time, the current's spin polarisation is 0%.", "The remaining notes are on the crystal's structure and ground state.", "The magnetic order is undecided, since the lowest states are too close to rank with confidence. DFT often gives a metal weak moments that the real one lacks, so this one's may not be real.", "The moments vanish in a run with spin–orbit coupling, so the magnetic order that is given may exist only without it."]}, "run_times": {"this_property": ["r²SCAN single point with band energies, 10 runs (12 atoms, 896 k-points, spin-polarised): from 9 s (bands at 140 k-points) to 32 s (bands at 836 k-points) on 16 vCPUs, summing to 2.8 min.", "BoltzTraP2, band interpolation and Boltzmann transport, 5 runs (12 atoms): from 6 s (10 bands, 64 irreducible k-points) to 46 s (12 bands, 2,160 irreducible k-points) on 4 vCPUs (AMD EPYC), summing to 77 s.", "Together these used 49 vCPU-minutes."]}}